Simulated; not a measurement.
{"formula": "Sr5Pt2Ag", "space_group": "I4/mcm", "property": "orbital make-up of the electronic states", "method": {"name": "r²SCAN, with Löwdin's projections of the states", "program": "our DFT code", "known_error": "In our tests on 61 crystals, our DFT code and VASP agreed within 0.05 eV on a centre and 1 point on a share nine times in ten, but another choice of orbitals often changes a share by 10 to 60% of itself, and typically moves a centre by 0.1 eV, or by 0.3 for an early metal's d and 0.7 for a metal's p."}, "notes": ["Our DFT code projects the states on free atoms' orbitals, made orthogonal by Löwdin's method, and our own script averages over energy, so counts and shares are approximate.", "A shell's centre is the mean energy of the middle 80% of its filled states, over all its element's atoms, and its marks are the means around their 10% and 90% points. Its count includes its share of the bonds, so a formally empty shell has one too.", "Energies are from the Fermi level, and states are counted down to −12 eV. A shell may have gaps between its marks, so its centre is a mean and needn't be a level. Weight in a distant band can pull a mark far out, and the centre too.", "Densities of states are of both spins, and are converged to about 5%, except beside narrow peaks and in dips. Those at the Fermi level are averaged over about 0.1 eV, so beside a steep edge they take in its tail.", "The rest of the states lies in shells that aren't named, such as most elements' outer s, or in no orbital, as between the atoms. Most metals' empty p shells aren't projected on, so their neighbours' counts and shares take in part of that weight.", "The empty d shell of Sr is projected on for the shares, and not for the counts.", "The d shell of Sr is wide enough to take in part of the neighbours' states, so its weight at the Fermi level can be too high.", "These states are calculated without spin–orbit coupling, which would split Pt 5d."], "values": {"filled_shells": {"Pt 5d": {"electrons_per_atom": 9.5, "centre_eV": -2.89, "lower_mark_eV": -3.5, "upper_mark_eV": -2.1}, "Ag 4d": {"electrons_per_atom": 9.9, "centre_eV": -4.74, "lower_mark_eV": -4.8, "upper_mark_eV": -4.7}}, "states_at_the_fermi_level_per_eV_per_atom": 0.62, "mean_states_per_eV_per_atom_in_ranges_from_the_fermi_level": {"−1.5 to 0 eV": 0.4, "−0.3 to 0 eV": 0.46, "0 to 0.3 eV": 0.53, "0 to 1.5 eV": 0.91}, "shares_at_the_fermi_level_percent": {"Sr 4d": 59, "Pt 5d": 5, "Ag 4d": 1, "the rest": 36}, "states_at_the_fermi_level_per_eV_per_atom_of_its_element": {"Sr 4d": 0.58, "Pt 5d": 0.13, "Ag 4d": 0.026}}, "structure": {"cell": {"a": 8.2, "c": 15.383}, "sites": [["Sr", "4c", 0, 0, 0], ["Sr", "16l", 0.1693, 0.6693, 0.1333], ["Pt", "8h", 0.3754, 0.8754, 0], ["Ag", "4a", 0, 0, 0.25]], "relaxed_in": "r²SCAN", "starting_structure": "a guess, made by putting other elements into another crystal's structure, and relaxing or resizing it with learned potentials"}, "ground_state": {"method": "r²SCAN", "program": "our DFT code", "energy_above_hull_meV_per_atom": 2, "magnetic_order": "none"}, "notes_on_the_results": {"notes": ["Within 1.5 eV of the Fermi level the density of states, per eV and atom and averaged over about 0.1 eV, is highest (1.46) at +1.25 eV. Within 1.5 eV of the Fermi level it is lowest (0.17) at the lower end of that range."]}, "run_times": {"this_property": ["Our DFT code, r²SCAN single point with density of states, 2 runs (16 atoms, 5×5×5 k-mesh, 9×9×9 k-mesh for the density of states): 29 to 40 s each on 16 vCPUs (AMD EPYC).", "Of these, the runs added for the analysis of the shells (methods run: r²SCAN) used 11 vCPU-minutes.", "Of these, the runs added for the analysis of the Fermi level (methods run: r²SCAN) used 7.7 vCPU-minutes.", "A calculation may also rest on runs that weren't added for it."]}}